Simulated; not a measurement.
{"series": "Zr at the Σ3 (112)[1-10] symmetric tilt boundary of fcc metals", "what_changes": "the host", "about": "These values are gathered from the members' own records, and the series may have further members that aren't given here. A pair of members is compared in the methods that have both. The methods disagree on it if two put it in opposite orders, each by more than any stated margin, and it's otherwise too close to tell if one is within that margin. Signs are counted likewise. A percentage is null where the mean size is within the margin. Agreement between methods doesn't show that they're right.", "quantities": [{"quantity": "segregation energy, in eV: the guest's lowest form at the boundary less its lowest in the bulk, so negative where it's bound", "methods_and_checks": ["r²SCAN relaxations, from a learned potential's search, with the other methods as single points on those structures, scaled to their own lattices. They're at 0 K, with one guest in a small periodic cell. In our tests on 14 cases in metals, twice the area moved the lowest segregation energy by 0.04 eV on average (6% of the mean size, and at most 0.20 eV), and the change in the work of separation by 0.05 eV on average (5% of the mean size, and at most 0.39 eV). Harder searches on other potentials found a form over 0.05 eV lower, in the bulk or at the boundary, in none of 40 random cases, and on the faces in 1 of 40. This sort missed its lab check, of segregation energies in metals. Differences between guests' enthalpies in one metal were off by 0.43 eV, or 139% of their measured size. The median of three of our higher-energy boundaries stood for a polycrystal. Ours is the lowest site's energy at 0 K, while a measurement is made hot, and averages over many sites."], "members": [{"member": "Al", "note": "In our tests transition metals in aluminium still felt their images in cells of this size, so the values may be off by about 0.1 eV, which can be all of a weak binding.", "r²SCAN": -0.6, "PBEsol": -0.48, "RPBE": -0.45}, {"member": "Cu", "r²SCAN": -0.71, "PBEsol": -0.65, "RPBE": -0.57}, {"member": "Rh", "r²SCAN": -0.36, "PBEsol": -0.42, "RPBE": -0.34}], "agreement": {"margin": 0.05, "all methods": {"on_each_member's_sign": {"agree": 3, "disagree": 0}, "on_each_pair's_order": {"agree": 3, "disagree": 0}}, "PBEsol against r²SCAN": {"on_each_member's_sign": {"agree": 3, "disagree": 0}, "on_each_pair's_order": {"agree": 3, "disagree": 0}, "mean_difference": 0.04, "mean_absolute_difference_as_percent_of_the_mean_size": 14.4, "mean_absolute_difference_in_changes_between_members_as_percent_of_their_mean_size": 51.4}, "RPBE against r²SCAN": {"on_each_member's_sign": {"agree": 3, "disagree": 0}, "on_each_pair's_order": {"agree": 3, "disagree": 0}, "mean_difference": 0.103, "mean_absolute_difference_as_percent_of_the_mean_size": 18.6, "mean_absolute_difference_in_changes_between_members_as_percent_of_their_mean_size": 37.1}}}, {"quantity": "change in the ideal work of separation, in eV for each guest, when the boundary is parted into two free faces, with the guest in its lowest form on or just under either face", "methods_and_checks": ["r²SCAN relaxations, from a learned potential's search, with the other methods as single points on those structures, scaled to their own lattices. They're at 0 K, with one guest in a small periodic cell. In our tests on 14 cases in metals, twice the area moved the lowest segregation energy by 0.04 eV on average (6% of the mean size, and at most 0.20 eV), and the change in the work of separation by 0.05 eV on average (5% of the mean size, and at most 0.39 eV). Harder searches on other potentials found a form over 0.05 eV lower, in the bulk or at the boundary, in none of 40 random cases, and on the faces in 1 of 40. This sort passed its lab check, of the sign of a guest's effect on cohesion in metals. Most of those measurements are loose, and the size of the change is unchecked."], "members": [{"member": "Al", "note": "In our tests transition metals in aluminium still felt their images in cells of this size, so the values may be off by about 0.1 eV, which can be all of a weak binding.", "r²SCAN": 0.69, "PBEsol": 0.76, "RPBE": 0.69}, {"member": "Cu", "r²SCAN": 0.27, "PBEsol": 0.24, "RPBE": 0.38}, {"member": "Rh", "r²SCAN": -0.17, "PBEsol": -0.2, "RPBE": -0.03}], "agreement": {"margin": 0.05, "all methods": {"on_each_member's_sign": {"agree": 2, "disagree": 0, "too_close_to_tell": 1}, "on_each_pair's_order": {"agree": 3, "disagree": 0}}, "PBEsol against r²SCAN": {"on_each_member's_sign": {"agree": 3, "disagree": 0}, "on_each_pair's_order": {"agree": 3, "disagree": 0}, "mean_difference": 0.00333, "mean_absolute_difference_as_percent_of_the_mean_size": 11.5, "mean_absolute_difference_in_changes_between_members_as_percent_of_their_mean_size": 11.6}, "RPBE against r²SCAN": {"on_each_member's_sign": {"agree": 2, "disagree": 0, "too_close_to_tell": 1}, "on_each_pair's_order": {"agree": 3, "disagree": 0}, "mean_difference": 0.0833, "mean_absolute_difference_as_percent_of_the_mean_size": 22.1, "mean_absolute_difference_in_changes_between_members_as_percent_of_their_mean_size": 16.3}}}]}